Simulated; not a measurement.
{"formula": "Ti2Ir5Pt", "space_group": "Pbam", "property": "Bader charges", "method": {"name": "r²SCAN, with Bader's analysis of the density", "program": "our DFT code", "known_error": "In our tests on over 100 crystals, our DFT code's and VASP's mean charges of an element differed by 0.01 e in the median, and by about 0.3 e at most, in perchlorates, where our DFT code's match a calculation with all the electrons."}, "notes": ["A Bader charge is not an oxidation state: in a salt it's usually smaller, and in an alloy it also counts how the atoms share the space.", "Our own script averages the atoms' charges, and gives any maximum of the density on a bond between two like atoms of a non-metal or metalloid to those atoms.", "Electrons between the atoms, as in an electride, count as an atom's unless the density has a maximum there.", "The values leave out spin–orbit coupling."], "values": {"mean_charges_e": {"Ti": 1.65, "Ir": -0.53, "Pt": -0.65}, "mean_basin_volumes_Å3": {"Ti": 8.3, "Ir": 16.3, "Pt": 16.7}}, "structure": {"cell": {"a": 5.451, "b": 10.911, "c": 3.867}, "sites": [["Ti", "4g", 0.2437, 0.1277, 0], ["Ir", "2b", 0, 0, 0.5], ["Ir", "4g", 0.2504, 0.3737, 0], ["Ir", "4h", 0.0008, 0.7518, 0.5], ["Pt", "2d", 0, 0.5, 0.5]], "relaxed_in": "r²SCAN", "starting_structure": "a guess, made by putting other elements into another crystal's structure, and relaxing or resizing it with learned potentials"}, "ground_state": {"method": "r²SCAN", "program": "our DFT code", "energy_above_hull_meV_per_atom": 0, "magnetic_order": "none"}, "run_times": {"this_property": ["Our DFT code, r²SCAN single point with Bader charges (16 atoms, 420 k-points): 22 s on 16 vCPUs (AMD EPYC)."]}}